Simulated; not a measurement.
{"reaction": "Cu(dmap)2 + SiH2Cl2 → Cu(SiHCl2)(dmap) + Hdmap", "what": "Silylation in the gas: the SiHCl2 of SiH2Cl2 takes the place of dmap on Cu, and that leaves with its H.", "abbreviations": {"Hdmap": "1-dimethylamino-2-propanol, C5H13NO", "dmap": "1-dimethylamino-2-propoxide, C5H12NO"}, "about": "One reaction of two uncharged molecules in the gas. The first is a precursor for atomic layer or chemical vapour deposition, a fragment of one or the product of its earlier exchanges, and the other a co-reactant, etchant, by-product or radical that it may meet. Such reactions run where doses overlap, and are only analogues of those on a surface. The reaction was listed by rule, so the same pair may react faster in another way, and its molecules may never have been made. Each is taken as a monomer, though some, such as BH3 and many of Al's, dimerise. Formulas show which atoms are joined, and no multiple bonds.", "method": {"program": "PySCF 2.15.1, in Gaussian basis sets with density fitting. Elements beyond Kr have scalar-relativistic core potentials, and lighter ones no relativity.", "search": "The learned potential OrbMol-v2 searched each molecule's shapes, conformers and spins. It sought the path from random guesses with the bonds half made, and by drawing the free molecules together, and followed each saddle down on both sides. Isomers of one complex are taken to interconvert freely.", "structures": "The lowest few forms of each molecule and the lowest path's saddles were relaxed in ωB97X-D3(BJ), in def2-TZVP with def2-SVP on C and H. So were that path's intermediates, and the reactants' complex and the deepest one where the potential binds them by over 34 kJ/mol, in one whole spin. That functional also gave the harmonic vibrations (by finite differences), the dipoles, the Mayer bond orders and the Hirshfeld charges, whose free atoms are spherical, spin-restricted Hartree–Fock ones.", "energies": "Single points on those structures in def2-TZVPD, with no counterpoise correction. ωB97M-V is the main method, and each molecule has the spin that is lowest in it. Open shells are unrestricted, and so is a singlet saddle, pair's complex or molecule with a partly filled d shell, where ωB97X-D3(BJ) finds that lower. Those states were tested for stability only in that functional, from which the others start. The d⁰ molecules of Cr, Ru and Os were tested too, unless a doubt says otherwise, but are taken as open shells only where all four functionals prefer that by 8 kJ/mol or more, since exact exchange favours it. Other singlet molecules are restricted and untested. r²SCAN has no exact exchange, and usually puts barriers too low. Spin–orbit coupling is left out, but for the levels of free O, OH and halogen atoms, which are from separate first-order PBE0 runs in our DFT code.", "thermal_terms": "Ideal gases at 1 bar, of rigid rotors with unscaled harmonic vibrations, each in one conformer. The entropy of modes under about 100 cm⁻¹ is damped by Grimme's formula. All the methods share these terms.", "rates": "Transition-state theory from the free reactants over each saddle, with Eckart's tunnelling. That is in series with their meeting, as hard spheres 5 Å across, and with the products' parting, by detailed balance with such a meeting (or for a single product, with its falling apart at kT/h). They're forward rates, in the limit of high pressure, with any complex in a steady state. An error of 10 kJ/mol changes one eightfold at 300 °C. The shared entropies' error can be tenfold too, and isn't in the spread."}, "known_errors": ["Against measurements on small molecules, ωB97M-V missed three of our five marks. Its reaction enthalpies are off by 7 kJ/mol on average (8%) in 27 cases with no transition metal, which passed, and by 20 (24%) in 14 with one, which missed. Its 16 rates of abstraction are off threefold on average, which passed. Its 12 other rates are off twentyfold, and their changes between like cases by 106%, which missed. The worst are its only two of transition metals: Ti(NMe2)4 with NH3 is ten million times too slow, for no known reason, and Fe(CO)4 with H2, which changes spin, 20,000 times too fast. Its 20 activation energies are off by 7 kJ/mol (42%), which missed. In that order CCSD(T), which lacks that Ti case, is off by 6%, 16%, elevenfold, eightfold and 21%. Four more cases have no calculated rate. Nearly all the rates are of silanes and germanes, and none is of Mo, W, Ru, Rh or Ir, nor of an exchange between centres, a silylation, an addition to an oxo or a transfer of O.", "In 47 random cases with a rate, most of them small, a separate search from other random starts gave one over ten times higher in 1 (2%), by 300,000 times, and over ten times lower in 2.", "DFT refines only the potential's lowest saddle for a stage, unless that fails. "], "molecules": {"Cu(dmap)2": {"spin": "doublet", "reacting_bonds": ["Cu–O 1.88 Å, order 0.75; summed over that group's 2 donor atoms, 1.17"], "charges_e": ["Cu +0.57"], "dipole_D": 0.18, "symmetry_number": 2}, "SiH2Cl2": {"spin": "singlet", "reacting_bonds": ["H–Si 1.47 Å, order 0.94"], "dipole_D": 1.23, "symmetry_number": 2}, "Cu(SiHCl2)(dmap)": {"spin": "doublet", "reacting_bonds": ["Cu–Si 2.30 Å, order 0.92"], "charges_e": ["Cu +0.48"], "dipole_D": 4.91, "symmetry_number": 1}, "Hdmap": {"spin": "singlet", "reacting_bonds": ["H–O 0.97 Å, order 0.96"], "dipole_D": 2.67, "symmetry_number": 1}}, "reaction_enthalpy_at_298_K_kJ_mol": {"ωB97M-V": 89.6, "PW6B95-D3(BJ)": 81.1, "PBE0-D3(BJ)": 73.1, "r²SCAN-D4": 84.4, "range": "16.5 kJ/mol, 20% of their mean size", "signs": "agree"}, "of_which_zero_point_kJ_mol": 6.4, "reaction_entropy_at_298_K_J_mol_K": 39.1, "ωB97M-V_reaction_free_energy_at_1_bar_kJ_mol": {"100 °C": 75.3, "200 °C": 71.9, "300 °C": 68.6, "400 °C": 65.4}, "paths": [{"whole_spin": "doublet", "tries": 192, "path": "The lowest found. A lower one may exist.", "stages": [{"saddle_between": "the reactants' complex and an intermediate that of the reacting bonds has only the old Cu–O and the new H–O, by descents on the potential, whose saddle is like this one", "imaginary_mode_cm-1": "1373i", "enthalpy_over_the_free_reactants_at_298_K_kJ_mol": {"ωB97M-V": 35.0, "PW6B95-D3(BJ)": 31.2, "PBE0-D3(BJ)": 21.1, "r²SCAN-D4": 28.3, "range": "13.9 kJ/mol, 48% of their mean size", "signs": "agree"}, "of_which_zero_point_kJ_mol": -3.3, "entropy_at_298_K_J_mol_K": -179.7, "parting": ["Cu–O 1.97 Å, order 0.53; summed over that group's 2 donor atoms, 0.97", "H–Si 1.79 Å, order 0.69"], "forming": ["Cu–Si 3.55 Å, order 0.03", "H–O 1.26 Å, order 0.33"], "other_bonds_between_the_two": ["Cu–Cl 2.97 Å, order 0.12"], "charge_on_the_first_reactants_atoms_e": 0.27, "spin_on_them": 1.0, "structure_Å": "Cu 0.00 0.00 0.00; C -0.38 1.08 -3.86; H 0.28 1.00 -4.74; H -0.33 2.11 -3.47; H -1.41 0.88 -4.18; C 0.02 0.10 -2.76; H -0.03 -0.93 -3.20; O -0.83 0.20 -1.66; C 1.47 0.35 -2.32; H 1.60 1.42 -2.13; H 2.20 0.04 -3.09; N 1.73 -0.35 -1.04; C 1.77 -1.81 -1.20; H 1.91 -2.27 -0.21; H 0.82 -2.16 -1.62; H 2.60 -2.11 -1.86; C 2.98 0.12 -0.42; H 2.94 1.21 -0.30; H 3.09 -0.34 0.57; H 3.85 -0.14 -1.05; C 0.19 -0.91 4.08; H 0.44 0.11 4.40; H 1.08 -1.54 4.20; H -0.59 -1.30 4.76; C -0.29 -0.94 2.63; H -0.58 -1.97 2.38; O 0.75 -0.56 1.74; C -1.49 -0.01 2.42; H -1.22 1.00 2.76; H -2.37 -0.35 3.00; N -1.81 0.07 0.98; C -2.55 -1.11 0.51; H -2.00 -2.03 0.74; H -3.54 -1.16 1.00; H -2.67 -1.03 -0.58; C -2.55 1.30 0.65; H -3.55 1.29 1.13; H -1.99 2.17 1.00; H -2.66 1.36 -0.44; Cl 0.69 2.87 0.35; Si 1.57 2.29 2.21; H 2.81 3.13 2.22; H 1.26 0.53 2.11; Cl 0.36 3.25 3.63"}, {"saddle_between": "an intermediate that of the reacting bonds has only the old Cu–O and the new H–O and the products' complex, by descents on the potential, whose saddle is like this one", "imaginary_mode_cm-1": "83i", "enthalpy_over_the_free_reactants_at_298_K_kJ_mol": {"ωB97M-V": 47.4, "PW6B95-D3(BJ)": 38.0, "PBE0-D3(BJ)": 36.1, "r²SCAN-D4": 52.6, "range": "16.5 kJ/mol, 38% of their mean size", "signs": "agree"}, "of_which_zero_point_kJ_mol": 11.0, "entropy_at_298_K_J_mol_K": -189.0, "parting": ["Cu–N 2.04 Å, order 0.46; summed over that group's 2 donor atoms, 0.80", "H–Si 2.23 Å, order 0.34"], "forming": ["Cu–Si 3.08 Å, order 0.18", "H–O 1.02 Å, order 0.75"], "charge_on_the_first_reactants_atoms_e": 0.41, "spin_on_them": 0.99, "structure_Å": "Cu 0.00 0.00 0.00; C -0.58 0.28 -3.95; H 0.09 0.40 -4.82; H -1.01 1.26 -3.68; H -1.41 -0.38 -4.24; C 0.15 -0.31 -2.75; H 0.56 -1.29 -3.05; O -0.72 -0.46 -1.66; C 1.32 0.60 -2.34; H 0.97 1.64 -2.31; H 2.17 0.52 -3.05; N 1.77 0.26 -0.97; C 2.42 -1.05 -0.91; H 2.70 -1.27 0.13; H 1.73 -1.83 -1.26; H 3.33 -1.07 -1.54; C 2.68 1.30 -0.46; H 2.19 2.28 -0.51; H 2.94 1.08 0.59; H 3.61 1.32 -1.06; C 0.23 -0.58 4.25; H 0.15 0.51 4.41; H 1.25 -0.90 4.51; H -0.47 -1.09 4.93; C -0.08 -0.92 2.80; H 0.03 -2.01 2.65; O 0.88 -0.33 1.92; C -1.49 -0.47 2.41; H -1.61 0.58 2.68; H -2.24 -1.06 2.96; N -1.71 -0.59 0.96; C -1.93 -1.99 0.56; H -1.08 -2.61 0.85; H -2.85 -2.39 1.04; H -2.03 -2.03 -0.53; C -2.84 0.24 0.52; H -3.78 -0.13 0.96; H -2.68 1.28 0.83; H -2.90 0.20 -0.58; Cl -1.55 3.28 2.67; Si 0.11 2.72 1.45; H 0.81 0.68 2.01; H 0.91 3.99 1.52; Cl -0.71 2.99 -0.53"}], "lowest_complexes_found": [{"what": "the reactants' complex", "enthalpy_over_the_free_reactants_at_298_K_kJ_mol": {"ωB97M-V": -59.9, "PW6B95-D3(BJ)": -61.1, "PBE0-D3(BJ)": -58.1, "r²SCAN-D4": -50.0, "range": "11.1 kJ/mol, 19% of their mean size", "signs": "agree"}, "entropy_at_298_K_J_mol_K": -186.6, "parting": ["Cu–O 2.00 Å, order 0.43; summed over that group's 2 donor atoms, 0.85", "H–Si 1.47 Å, order 0.95"], "forming": ["Cu–Si 3.24 Å, order 0.02", "H–O 2.34 Å, order 0.00"], "other_bonds_between_the_two": ["Cu–Cl 2.61 Å, order 0.27", "O–Si 1.90 Å, order 0.56"], "charge_on_the_first_reactants_atoms_e": 0.33, "spin_on_them": 0.99}, {"what": "an intermediate that of the reacting bonds has only the old Cu–O and the new H–O", "enthalpy_over_the_free_reactants_at_298_K_kJ_mol": {"ωB97M-V": 36.1, "PW6B95-D3(BJ)": 33.5, "PBE0-D3(BJ)": 27.1, "r²SCAN-D4": 43.9, "range": "16.8 kJ/mol, 48% of their mean size", "signs": "agree"}, "entropy_at_298_K_J_mol_K": -174.6, "parting": ["Cu–N 2.05 Å, order 0.45; summed over that group's 2 donor atoms, 0.85", "H–Si 2.13 Å, order 0.38"], "forming": ["Cu–Si 3.63 Å, order 0.03", "H–O 1.03 Å, order 0.73"], "other_bonds_between_the_two": ["Cu–Cl 2.69 Å, order 0.26"], "charge_on_the_first_reactants_atoms_e": 0.4, "spin_on_them": 1.0}]}], "rates": {"°C": [100, 200, 300, 400], "log10_rate_constant_cm3_per_molecule_and_s": {"ωB97M-V": [-23.0, -21.6, -20.6, -19.9], "PW6B95-D3(BJ)": [-21.7, -20.5, -19.7, -19.2], "PBE0-D3(BJ)": [-21.5, -20.3, -19.5, -19.0], "r²SCAN-D4": [-23.8, -22.1, -21.0, -20.3], "range": [2.3, 1.8, 1.5, 1.3]}, "ωB97M-V_log10_chance_per_collision": [-13.4, -12.0, -11.1, -10.4], "ωB97M-V_limited_at_300_°C_by": "a saddle", "ωB97M-V_tunnelling_factor_at_the_highest_saddle": [1.0, 1.0, 1.0, 1.0]}, "run_times": ["search over shapes, conformers and spins, with the learned potential OrbMol-v2 (39 atoms): 197 s on 16 vCPUs (AMD EPYC).", "ωB97X-D3(BJ) relaxations and vibrations, and single points in four functionals, in PySCF (39 atoms): 6,426 s on 32 vCPUs (AMD EPYC).", "search over shapes, conformers and spins, with the learned potential OrbMol-v2, 3 runs (5 to 24 atoms): 13 to 74 s each on 4 vCPUs (AMD EPYC, Intel Xeon).", "ωB97X-D3(BJ) relaxations and vibrations, and single points in four functionals, in PySCF (5 atoms): 66 s on 4 vCPUs (AMD EPYC).", "ωB97X-D3(BJ) relaxations and vibrations, and single points in four functionals, in PySCF (24 atoms): 5,003 s on 16 vCPUs (Intel Xeon).", "ωB97X-D3(BJ) relaxations and vibrations, and single points in four functionals, in PySCF (20 atoms): 757 s on 8 vCPUs (AMD EPYC).", "search for a reaction's path, with the learned potential OrbMol-v2 (44 atoms): 4,589 s on 16 vCPUs (AMD EPYC).", "ωB97X-D3(BJ) saddle search and vibrations, and single points in four functionals, in PySCF, 2 runs (44 atoms): 22,482 to 27,975 s each on 32 vCPUs (AMD EPYC).", "ωB97X-D3(BJ) relaxation of a complex, its vibrations, and single points in four functionals, in PySCF, 2 runs (44 atoms): 31,127 to 33,481 s each on 32 vCPUs (AMD EPYC, Intel Xeon).", "search for a reaction's path, with the learned potential OrbMol-v2 (44 atoms): 2,605 s on 32 vCPUs (AMD EPYC)."]}